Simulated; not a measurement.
{"formula": "SrY2Ge2", "space_group": "P4/mbm", "property": "plasma frequency and Fermi velocity", "method": {"name": "r²SCAN", "program": "The DFT code and BoltzTraP2 26.3.1", "known_error": "In our tests on 28 metals, its plasma frequencies missed the measured ones by 13% in the median and were mostly too high, most of all in the magnets Fe and FeSn, at 1.7 and 2.6 times the measured."}, "notes": ["BoltzTraP2 interpolated the bands from 539 irreducible k-points. The sums over the Fermi surface are at 300 K, without spin–orbit coupling. The plasma frequency is Drude's, unscreened. All electrons are taken to have one mean free path λ, which isn't calculated. Correlations that make electrons heavier are left out."], "structure": {"cell": {"a": 7.794, "c": 4.337}, "sites": [["Y", "4g", 0.1746, 0.6746, 0], ["Sr", "2b", 0, 0, 0.5], ["Ge", "4h", 0.3846, 0.8846, 0.5]], "relaxed_in": "r²SCAN", "starting_structure": "a guess, made by putting other elements into a known structure and scaling its cell"}, "values": {"plasma_frequency_eV": 1.76, "rms_fermi_velocity_1e5_m_per_s": 3.05, "resistivity_times_mean_free_path_1e-16_ohm_m2": 50.1, "lowest_plasma_frequency_eV": 1.7, "highest_plasma_frequency_eV": 1.79, "resistivity_times_mean_free_path_along_best_axis_1e-16_ohm_m2": 49.8, "resistivity_times_mean_free_path_along_worst_axis_1e-16_ohm_m2": 50.9}, "ground_state": {"method": "r²SCAN", "program": "dft", "energy_above_hull_meV_per_atom": 223, "magnetic_order": "none"}, "notes_on_the_results": {"notes": ["The plasma frequency is 1.79 eV in the ab plane and 1.70 along c, with a root mean square of 1.76. On their own k-mesh, these sums have 0.34 states per eV and atom at the Fermi level.", "The resistivity times λ is 49.8 × 10⁻¹⁶ Ω m² in the ab plane and 50.9 along c, with a harmonic mean of 50.1."]}, "run_times": {"this_property": ["r²SCAN single point with band energies (10 atoms, 225 k-points, bands at 42 k-points): 23 s on 4 vCPUs (AMD EPYC).", "r²SCAN single point with band energies, 6 runs (10 atoms, 225 k-points): from 10 s (bands at 90 k-points) to 20 s (bands at 539 k-points) on 16 vCPUs (AMD EPYC), summing to 84 s.", "BoltzTraP2, band interpolation and Boltzmann transport, 4 runs (10 atoms): from 3 s (5 bands, 42 irreducible k-points) to 4 s (6 bands, 539 irreducible k-points) on 4 vCPUs (AMD EPYC), summing to 14 s.", "Together these used 25 vCPU-minutes."]}}